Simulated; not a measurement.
{"series": "O replaced by S, on bare MgO(100)", "what_changes": "the coverage", "about": "These values are gathered from the members' own records, and the series may have further members that aren't given here. A pair of members is compared in the methods that have both. The methods disagree on it if two put it in opposite orders, each by more than any stated margin, and it's otherwise too close to tell if one is within that margin. Signs are counted likewise. A percentage is null where the mean size is within the margin. Agreement between methods doesn't show that they're right.", "quantities": [{"quantity": "the mean energy of O(surface) + H₂S(g) → S(surface) + H₂O(g), in eV", "methods_and_checks": ["r²SCAN+rVV10, on the lowest structures that a search on learned potentials and DFT's relaxations found. A mean or a change counts from the starting surface. RPBE, rev-vdW-DF2 and HSE06 are single points on the r²SCAN+rVV10 structures and lattice, and of those only rev-vdW-DF2 has dispersion. The cell keeps the untreated lattice, so a modified layer can be strained. Energies have no zero-point, thermal or spin–orbit terms, and none is a barrier. These values haven't been checked against measurements."], "members": [{"member": "0.7 per nm², or 1/16 for each (1×1) cell of the unreconstructed face", "note": "The added atoms lie on the surface, and break none of its back bonds.", "r²SCAN+rVV10": 0.15, "RPBE": 0.27, "rev-vdW-DF2": 0.29, "HSE06": 0.02}, {"member": "2.8 per nm², or 1/4 for each (1×1) cell of the unreconstructed face", "note": "The added atoms lie on the surface, and break none of its back bonds.", "r²SCAN+rVV10": 0.33, "RPBE": 0.4, "rev-vdW-DF2": 0.44, "HSE06": 0.21}, {"member": "5.7 per nm², or 1/2 for each (1×1) cell of the unreconstructed face", "note": "Back bonds broken in the cell, besides those of the atoms that were exchanged: 5. Added atoms that lie beneath a neighbour: 2. Atoms other than H, N, O, S and halogens that lie over 1.2 Å from the starting places that they best match: 1 Mg (up to 1.8 Å; 1 lifted by over 1.5 Å, and at most 1.8).", "r²SCAN+rVV10": 0.73, "RPBE": 0.63, "rev-vdW-DF2": 0.75, "HSE06": 0.59}, {"member": "8.5 per nm², or 3/4 for each (1×1) cell of the unreconstructed face", "note": "Back bonds broken in the cell, besides those of the atoms that were exchanged: 8. Added atoms that lie beneath a neighbour: 6. Atoms other than H, N, O, S and halogens that lie over 1.2 Å from the starting places that they best match: 8 Mg (up to 1.9 Å; 8 lifted by over 1.5 Å, and at most 1.9). With so many moved, another matching of the atoms could give far fewer broken and new bonds.", "r²SCAN+rVV10": 0.83, "RPBE": 0.65, "rev-vdW-DF2": 0.82, "HSE06": 0.67}, {"member": "11.4 per nm², or 1 for each (1×1) cell of the unreconstructed face", "note": "Back bonds broken in the cell, besides those of the atoms that were exchanged: 12. Added atoms that lie beneath a neighbour: 9. Atoms other than H, N, O, S and halogens that lie over 1.2 Å from the starting places that they best match: 11 Mg (up to 2.5 Å; 11 lifted by over 1.5 Å, and at most 2.5). With so many moved, another matching of the atoms could give far fewer broken and new bonds. Its own record lists a doubt.", "r²SCAN+rVV10": 0.81, "RPBE": 0.59, "rev-vdW-DF2": 0.78, "HSE06": 0.64}], "agreement": {"margin": 0.03, "all methods": {"on_each_member's_sign": {"agree": 4, "disagree": 0, "too_close_to_tell": 1}, "on_each_pair's_order": {"agree": 7, "disagree": 1, "too_close_to_tell": 2}}, "RPBE against r²SCAN+rVV10": {"on_each_member's_sign": {"agree": 5, "disagree": 0}, "on_each_pair's_order": {"agree": 7, "disagree": 1, "too_close_to_tell": 2}, "mean_difference": -0.062, "mean_absolute_difference_as_percent_of_the_mean_size": 24.2, "mean_absolute_difference_in_changes_between_members_as_percent_of_their_mean_size": 50.5}, "rev-vdW-DF2 against r²SCAN+rVV10": {"on_each_member's_sign": {"agree": 5, "disagree": 0}, "on_each_pair's_order": {"agree": 8, "disagree": 0, "too_close_to_tell": 2}, "mean_difference": 0.046, "mean_absolute_difference_as_percent_of_the_mean_size": 10.9, "mean_absolute_difference_in_changes_between_members_as_percent_of_their_mean_size": 25.0}, "HSE06 against r²SCAN+rVV10": {"on_each_member's_sign": {"agree": 4, "disagree": 0, "too_close_to_tell": 1}, "on_each_pair's_order": {"agree": 9, "disagree": 0, "too_close_to_tell": 1}, "mean_difference": -0.144, "mean_absolute_difference_as_percent_of_the_mean_size": 25.3, "mean_absolute_difference_in_changes_between_members_as_percent_of_their_mean_size": 7.1}}}, {"quantity": "the rise of the vacuum level over the slab's inside, in eV", "methods_and_checks": [{"for": ["0.7 per nm², or 1/16 for each (1×1) cell of the unreconstructed face", "2.8 per nm², or 1/4 for each (1×1) cell of the unreconstructed face"], "about": "r²SCAN+rVV10, on the lowest structures that a search on learned potentials and DFT's relaxations found. A mean or a change counts from the starting surface. RPBE, rev-vdW-DF2 and HSE06 are single points on the r²SCAN+rVV10 structures and lattice, and of those only rev-vdW-DF2 has dispersion. The cell keeps the untreated lattice, so a modified layer can be strained. Energies have no zero-point, thermal or spin–orbit terms, and none is a barrier. These values haven't been checked against measurements."}, {"for": ["5.7 per nm², or 1/2 for each (1×1) cell of the unreconstructed face", "8.5 per nm², or 3/4 for each (1×1) cell of the unreconstructed face", "11.4 per nm², or 1 for each (1×1) cell of the unreconstructed face"], "about": "r²SCAN+rVV10, on the lowest structures that a search on learned potentials and DFT's relaxations found. A mean or a change counts from the starting surface. RPBE, rev-vdW-DF2 and HSE06 are single points on the r²SCAN+rVV10 structures and lattice, and of those only rev-vdW-DF2 has dispersion. The cell keeps the untreated lattice, so a modified layer can be strained. Energies have no zero-point, thermal or spin–orbit terms, and none is a barrier. These values haven't been checked against measurements. A rebuilt layer's shift of levels depends on the structure that its search ended in, which all the methods share. In 76 such layers a second search moved it by a mean 22% (0.24 eV) in r²SCAN+rVV10, and by up to 2 eV, with a change of sign. It moved 78 plain overlayers' shifts by a mean 4%, and seven of those by 0.05 to 0.5 eV."}], "members": [{"member": "0.7 per nm², or 1/16 for each (1×1) cell of the unreconstructed face", "r²SCAN+rVV10": 0.47, "RPBE": 0.45, "rev-vdW-DF2": 0.44, "HSE06": 0.49}, {"member": "2.8 per nm², or 1/4 for each (1×1) cell of the unreconstructed face", "r²SCAN+rVV10": 1.82, "RPBE": 1.74, "rev-vdW-DF2": 1.7, "HSE06": 1.87}, {"member": "5.7 per nm², or 1/2 for each (1×1) cell of the unreconstructed face", "r²SCAN+rVV10": 2.08, "RPBE": 2.0, "rev-vdW-DF2": 1.93, "HSE06": 2.14}, {"member": "8.5 per nm², or 3/4 for each (1×1) cell of the unreconstructed face", "r²SCAN+rVV10": 1.46, "RPBE": 1.45, "rev-vdW-DF2": 1.39, "HSE06": 1.52}, {"member": "11.4 per nm², or 1 for each (1×1) cell of the unreconstructed face", "note": "Its own record lists a doubt.", "r²SCAN+rVV10": 2.35, "RPBE": 2.3, "rev-vdW-DF2": 2.21, "HSE06": 2.43}], "agreement": {"margin": 0.03, "all methods": {"on_each_member's_sign": {"agree": 5, "disagree": 0}, "on_each_pair's_order": {"agree": 10, "disagree": 0}}, "RPBE against r²SCAN+rVV10": {"on_each_member's_sign": {"agree": 5, "disagree": 0}, "on_each_pair's_order": {"agree": 10, "disagree": 0}, "mean_difference": -0.048, "mean_absolute_difference_as_percent_of_the_mean_size": 2.9, "mean_absolute_difference_in_changes_between_members_as_percent_of_their_mean_size": 4.6}, "rev-vdW-DF2 against r²SCAN+rVV10": {"on_each_member's_sign": {"agree": 5, "disagree": 0}, "on_each_pair's_order": {"agree": 10, "disagree": 0}, "mean_difference": -0.102, "mean_absolute_difference_as_percent_of_the_mean_size": 6.2, "mean_absolute_difference_in_changes_between_members_as_percent_of_their_mean_size": 7.1}, "HSE06 against r²SCAN+rVV10": {"on_each_member's_sign": {"agree": 5, "disagree": 0}, "on_each_pair's_order": {"agree": 10, "disagree": 0}, "mean_difference": 0.054, "mean_absolute_difference_as_percent_of_the_mean_size": 3.3, "mean_absolute_difference_in_changes_between_members_as_percent_of_their_mean_size": 3.0}}}]}